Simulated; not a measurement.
{"formula": "Ti4RhBi2", "space_group": "I4/mcm", "property": "orbital make-up of the electronic states", "method": {"name": "r²SCAN, with Löwdin's projections of the states", "program": "our DFT code", "known_error": "In our tests on 61 crystals, our DFT code and VASP agreed within 0.05 eV on a centre and 1 point on a share nine times in ten, but another choice of orbitals often changes a share by 10 to 60% of itself, and typically moves a centre by 0.1 eV, or by 0.3 for an early metal's d and 0.7 for a metal's p."}, "notes": ["Our DFT code projects the states on free atoms' orbitals, made orthogonal by Löwdin's method, and our own script averages over energy, so counts and shares are approximate.", "A shell's centre is the mean energy of the middle 80% of its filled states, over all its element's atoms, and its marks are the means around their 10% and 90% points. Its count includes its share of the bonds, so a formally empty shell has one too.", "Energies are from the Fermi level, and states are counted down to −12 eV, or −17 for Ti 3d, Bi 6s and Bi 6p. A shell may have gaps between its marks, so its centre is a mean and needn't be a level. Weight in a distant band can pull a mark far out, and the centre too.", "Densities of states are of both spins, and are converged to about 5%, except beside narrow peaks and in dips. Those at the Fermi level are averaged over about 0.1 eV, so beside a steep edge they take in its tail.", "The rest of the states lies in shells that aren't named, such as most elements' outer s, or in no orbital, as between the atoms. Most metals' empty p shells aren't projected on, so their neighbours' counts and shares take in part of that weight.", "These states are calculated without spin–orbit coupling, which would split Bi 6p.", "The remaining notes are on the crystal's structure and ground state.", "r²SCAN can give a metal moments that are too large, or that the real one lacks, and can choose the wrong order."], "values": {"filled_shells": {"Ti 3d": {"electrons_per_atom": 2.9, "centre_eV": -1.65, "lower_mark_eV": -4.2, "upper_mark_eV": -0.4}, "Rh 4d": {"electrons_per_atom": 8.2, "centre_eV": -3.61, "lower_mark_eV": -5.1, "upper_mark_eV": -1.7}, "Bi 6s": {"electrons_per_atom": 1.7, "centre_eV": -11.37, "lower_mark_eV": -12.0, "upper_mark_eV": -8.2}, "Bi 6p": {"electrons_per_atom": 3.8, "centre_eV": -3.03, "lower_mark_eV": -5.0, "upper_mark_eV": -1.1}}, "states_at_the_fermi_level_per_eV_per_atom": 0.39, "mean_states_per_eV_per_atom_in_ranges_from_the_fermi_level": {"−1.5 to 0 eV": 0.9, "−0.3 to 0 eV": 0.41, "0 to 0.3 eV": 0.72, "0 to 1.5 eV": 1.11}, "shares_at_the_fermi_level_percent": {"Ti 3d": 81, "Rh 4d": 9, "Bi 6p": 4, "the rest": 7}, "states_at_the_fermi_level_per_eV_per_atom_of_its_element": {"Ti 3d": 0.55, "Rh 4d": 0.24, "Bi 6s": 0.002, "Bi 6p": 0.051}}, "structure": {"cell": {"a": 10.615, "c": 5.049}, "sites": [["Ti", "16k", 0.0854, 0.2001, 0], ["Rh", "4a", 0, 0, 0.25], ["Bi", "8h", 0.1405, 0.6405, 0]], "relaxed_in": "r²SCAN", "starting_structure": "a guess, made by putting other elements into another crystal's structure, and relaxing or resizing it with learned potentials"}, "ground_state": {"method": "r²SCAN", "program": "our DFT code", "energy_above_hull_meV_per_atom": 22, "magnetic_order": "antiferromagnetic"}, "notes_on_the_results": {"notes": ["Within 1.5 eV of the Fermi level the density of states, per eV and atom and averaged over about 0.1 eV, is highest (1.62) at the upper end of that range. Within 1.5 eV of the Fermi level it is lowest (0.39) at −0.05 eV."]}, "run_times": {"this_property": ["Our DFT code, r²SCAN single point with density of states (28 atoms, 112 k-points, 637-point k-mesh for the density of states, spin-polarised): 1.9 min on 16 vCPUs (AMD EPYC)."]}}